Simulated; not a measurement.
{"material": "P2/c ScTaO₄(11-1) on Pmn2₁ AgCu₂PS₄(010)", "family": "junctions of semiconductors and insulators", "design": {"substrate": "AgCu2PS4", "film": "ScTaO4", "fit": 1}, "method": "One abrupt interface between two stoichiometric slabs in vacuum, at 0 K, with the film strained to the substrate. Indices are on the axes of each space group's standard setting. Each crystal was relaxed beforehand in r²SCAN+rVV10 in VASP. The learned potential PET-MAD ranked its faces and endings, and with D3 chose the arrangement, and but for magnetic metals and some other magnets set the film's thinning and inner displacements and each slab's far face, which DFT holds as they are. r²SCAN+rVV10 in our DFT code (PAW, 480 eV, dipole correction) relaxed up to 6 Å on each side of the interface, and the same atoms of each slab alone, for up to three pairs of endings. The values are those of the pair with the highest work of separation less the cost of its two cuts, which is the potential's less what the bare slabs gain in DFT. Band edges are those of the unstrained bulk crystals in HSE06, plus any spin–orbit shift from r²SCAN in VASP, lined up by the atoms' potentials in each slab's middle, and followed to the interface along any field there.", "check_against_measurements": {"summary": "The valence offsets were compared with published measurements on 103 pairs, whatever face was measured, and the conduction offsets on 40, many of them derived from measured gaps. They were 0.91 and 0.93 eV off (root mean square). Half of the valence offsets were within 0.38 eV, but 19 missed by over 1 eV, and the worst by 3.9 eV. Sorted afterwards, those with a face that is said to be made neutral by a partly filled plane, or with a warning of a field, did no better than predicting no change, and those with a gap of over 6 eV were about 1.2 eV off. The work and the dipole are unchecked. About a fifth of the library was added after this comparison: most of its magnets, ordered alloys and semimetals, every crystal of over 24 atoms, and those with Pr, Nd or a noble gas.", "properties": {"valence offset": {"bar": "missed, with a mean error in a change of 0.92 eV, against a bar of 0.35 and 1.76 for predicting no change", "least_change_taken_as_resolved": "0.95 eV"}, "conduction offset": {"bar": "missed, with a mean error in a change of 0.70 eV, against a bar of 0.35 and 1.42 for predicting no change", "least_change_taken_as_resolved": "0.95 eV"}}}, "warnings": ["Nothing tests how far the two crystals would react in time, or whether this interface could be grown. Other faces, endings or oxygen contents can give very different values."], "substrate": {"formula": "AgCu2PS4", "space_group": "Pmn2_1", "lattice_lengths_A": [7.581, 6.244, 6.148], "face": "(010)", "cells_in_the_ending": 1, "outer_planes_before_relaxing": "Cu₂S₂, PS at 0.8 Å, AgS at 1.2 Å, AgS at 3.0 Å", "on_the_relaxed_bare_face": "each element's outermost atom lies at a depth of 0.0 Å for S, 0.8 Å for Cu, 0.9 Å for P and 1.2 Å for Ag", "hse06_gap_eV": 2.49, "r2scan_rvv10_gap_without_spin_orbit_coupling_eV": 1.58, "spin_orbit_coupling_included": true, "bare_ionisation_energy_eV": 5.96, "bare_electron_affinity_eV": 3.46}, "film": {"formula": "ScTaO4", "space_group": "P2/c", "lattice_lengths_A": [4.803, 5.675, 5.108], "face": "(11-1)", "cells_in_the_ending": 1, "outer_planes_before_relaxing": "O₂, O at 0.4 Å, ScTaO₂ at 1.1 Å, ScTa at 1.4 Å", "on_the_relaxed_bare_face": "each element's outermost atom lies at a depth of 0.0 Å for O, 0.8 Å for Sc and 1.0 Å for Ta", "note": "The lattice lengths are the unstrained crystal's, and the bare levels the strained film's.", "hse06_gap_eV": 5.79, "r2scan_rvv10_gap_without_spin_orbit_coupling_eV": 4.66, "spin_orbit_coupling_included": true, "bare_ionisation_energy_eV": 8.53, "bare_electron_affinity_eV": 2.74}, "fit": "2 cells of ScTaO₄(11-1) on 2 of AgCu₂PS₄(010), with [011] along [100], in 93.2 Å² and 240 atoms; the film is strained by +4.5% and −3.7% in the plane and −0.1% along its normal", "values": {"valence_offset_eV": -2.66, "conduction_offset_eV": 0.64, "work_of_separation_J_per_m2": 0.6, "shortest_distance_across_A": 2.02, "interface_dipole_eV": -0.08, "alignment": "straddling (type I), with the lower conduction edge in AgCu₂PS₄ and the higher valence edge in AgCu₂PS₄"}, "standard_errors": {}, "definitions": {"valence_offset_eV": "The film's valence edge less the substrate's.", "conduction_offset_eV": "The film's conduction edge less the substrate's.", "work_of_separation_J_per_m2": "The energy to part the interface into two relaxed slabs, with the film still strained.", "shortest_distance_across_A": "The shortest distance between an atom of the substrate and one of the film.", "interface_dipole_eV": "How far joining raises the film's levels against the substrate's, from where a common vacuum level puts them."}, "search": ["the learned potential PET-MAD, with D3's dispersion, relaxed 32 placings, and has a work of separation of 0.63 J/m² for this one", "AgCu₂PS₄ ends, before relaxing and in one cell of its face, in Cu₂S₂, PS at 0.8 Å, AgS at 1.2 Å, AgS at 3.0 Å", "ScTaO₄ ends, before relaxing and in one cell of its face, in O₂, O at 0.4 Å, ScTaO₂ at 1.1 Å, ScTa at 1.4 Å"], "other_endings": [], "bonding": "shortest distance across 2.02 Å (O–Cu, the film's atom first); contacts within 1.17 times their covalent radii and 0.7 Å of both atoms' shortest: O–Cu 3.2 per nm² at 2.02–2.10 Å, Sc–S 4.3 per nm² at 2.72–2.99 Å", "structure": {"cell_A": [[0.0, 7.581, 0.0], [-12.296, 0.0, 0.0], [0.0, 0.0, 50.4]], "symbols": "S S Cu Cu S P Ag S S Ag P S Cu Cu S S S S Cu Cu S P Ag S S Ag P S Cu Cu S S S S Cu Cu S P Ag S S Ag P S Cu Cu S S S S Cu Cu S P Ag S S Ag P S Cu Cu S S S S Cu Cu S P Ag S S Ag P S Cu Cu S S S S Cu Cu S P Ag S S Ag P S Cu Cu S S O O O Sc Ta O O Ta Sc O O O O O O Sc Ta O O Sc Ta O O O O O O Sc Ta O O Ta Sc O O O O O O Sc Ta O O Ta Sc O O O O O O Sc Ta O O Ta Sc O O O O O O Sc Ta O O Sc Ta O O O O O O Sc Ta O O Ta Sc O O O O O O Sc Ta O O Sc Ta O O O O O O Sc Ta O O Ta Sc O O O O O O Sc Ta O O Ta Sc O O O O O O Sc Ta O O Ta Sc O O O O O O Sc Ta O O Sc Ta O O O", "substrate_atoms": 96, "positions_from_the_learned_potential_A": [[-0.81, 2.13, 7.45], [-0.81, 5.48, 7.46], [-2.88, 1.99, 8.25], [-2.89, 5.6, 8.25], [-4.13, 3.8, 7.96], [-0.05, 3.8, 8.36], [-6.21, 0.01, 8.69], [-3.68, 0.01, 8.87], [-0.53, 3.79, 10.42], [-3.07, 3.79, 10.43], [-3.1, 0.0, 10.87], [-1.04, 7.58, 11.06], [-6.14, 1.93, 11.59], [-6.14, 5.64, 11.6], [-3.87, 1.7, 11.76], [-3.87, 5.89, 11.76], [-0.79, 2.12, 13.76], [-0.79, 5.47, 13.76], [-3.04, 1.88, 13.9], [-3.04, 5.71, 13.9], [-4.11, 3.79, 14.49], [-0.02, 3.79, 14.7], [-6.14, 0.0, 14.95], [-3.64, 0.0, 15.05], [-0.56, 3.79, 16.7], [-3.06, 3.79, 16.8], [-3.1, 0.0, 17.05], [-1.04, 0.0, 17.26], [-6.12, 1.92, 17.85], [-6.12, 5.67, 17.85], [-3.86, 1.68, 17.99], [-3.86, 5.91, 17.99], [-0.81, 2.08, 19.99], [-0.79, 5.45, 19.98], [-3.08, 1.8, 20.15], [-3.04, 5.63, 20.11], [-4.09, 3.74, 20.73], [-0.03, 3.76, 20.9], [-6.13, 7.49, 21.29], [-3.63, 7.48, 21.25], [-0.59, 3.78, 22.91], [-3.07, 3.83, 23.06], [-3.11, 7.55, 23.26], [-1.06, 0.07, 23.47], [-6.22, 2.09, 24.22], [-6.03, 5.84, 23.92], [-3.97, 1.65, 23.99], [-3.79, 5.91, 24.3], [-6.96, 2.13, 7.45], [-6.96, 5.48, 7.46], [-9.03, 1.99, 8.25], [-9.03, 5.6, 8.25], [-10.28, 3.8, 7.96], [-6.2, 3.8, 8.36], [-0.06, 0.01, 8.69], [-9.83, 0.01, 8.87], [-6.68, 3.79, 10.42], [-9.22, 3.79, 10.43], [-9.24, 0.0, 10.87], [-7.18, 7.58, 11.06], [-12.28, 1.93, 11.59], [-12.29, 5.64, 11.6], [-10.02, 1.7, 11.76], [-10.02, 5.89, 11.76], [-6.93, 2.12, 13.76], [-6.93, 5.47, 13.76], [-9.19, 1.88, 13.9], [-9.19, 5.71, 13.9], [-10.26, 3.79, 14.49], [-6.17, 3.79, 14.7], [-12.28, 0.0, 14.95], [-9.79, 0.0, 15.05], [-6.71, 3.79, 16.7], [-9.21, 3.79, 16.8], [-9.25, 0.0, 17.05], [-7.19, 0.0, 17.26], [-12.27, 1.92, 17.85], [-12.27, 5.67, 17.85], [-10.01, 1.68, 17.99], [-10.01, 5.91, 17.99], [-6.9, 2.09, 20.04], [-6.94, 5.45, 19.98], [-9.16, 1.94, 20.14], [-9.21, 5.78, 20.15], [-10.27, 3.83, 20.64], [-6.15, 3.79, 20.95], [-12.2, 7.56, 21.17], [-9.7, 0.08, 21.32], [-6.69, 3.93, 22.95], [-9.14, 3.52, 22.88], [-9.23, 7.58, 23.36], [-7.17, 0.16, 23.62], [-12.23, 1.96, 23.98], [-12.18, 5.82, 23.42], [-10.03, 1.67, 24.31], [-10.03, 5.76, 23.92], [-2.07, 7.29, 42.95], [-11.96, 6.02, 42.94], [-8.8, 6.33, 42.72], [-10.53, 7.25, 42.14], [-7.37, 1.83, 41.99], [-12.1, 1.34, 42.21], [-9.34, 1.39, 42.06], [-1.73, 1.2, 41.88], [-10.82, 2.85, 41.66], [-6.55, 0.22, 41.27], [-9.77, 4.47, 40.96], [-1.03, 6.88, 40.65], [-10.41, 7.07, 40.11], [-7.9, 5.7, 39.94], [-10.99, 2.28, 39.71], [-6.7, 7.15, 39.2], [-9.72, 5.18, 39.13], [-8.25, 1.06, 39.07], [-11.61, 5.03, 38.83], [-0.85, 6.51, 38.67], [-10.11, 0.86, 38.75], [-2.71, 7.56, 38.22], [-12.01, 0.44, 37.96], [-9.48, 6.62, 37.79], [-6.54, 6.85, 37.11], [-10.16, 1.67, 36.92], [-7.17, 2.1, 36.66], [-9.0, 3.14, 36.15], [-12.07, 1.21, 36.13], [-10.57, 4.64, 36.04], [-1.65, 1.04, 35.85], [-6.3, 0.68, 35.76], [-9.37, 6.32, 35.74], [-11.2, 7.37, 35.23], [-8.21, 0.22, 34.97], [-11.83, 2.61, 34.79], [-8.89, 2.85, 34.11], [-6.37, 1.45, 33.92], [-9.52, 5.68, 33.66], [-11.35, 6.72, 33.15], [-8.27, 1.0, 33.13], [-0.63, 0.63, 33.04], [-10.15, 0.82, 32.85], [-2.51, 0.46, 32.76], [-11.72, 2.32, 32.74], [-7.4, 7.15, 32.23], [-4.41, 0.0, 31.97], [-8.03, 2.4, 31.78], [-11.19, 6.4, 31.1], [-8.7, 5.0, 30.91], [-11.84, 1.68, 30.68], [-7.55, 6.52, 30.24], [-10.6, 4.57, 30.11], [-9.09, 0.41, 30.04], [-6.32, 0.61, 29.81], [-10.98, 0.26, 29.77], [-7.89, 2.11, 29.72], [-9.73, 3.16, 29.16], [-0.54, 7.34, 29.0], [-10.33, 5.95, 28.76], [-7.31, 6.11, 28.27], [-10.98, 1.0, 27.94], [-7.98, 1.5, 27.64], [-9.88, 2.53, 27.15], [-0.59, 0.46, 27.1], [-5.23, 0.24, 26.84], [-2.49, 0.37, 26.76], [-10.23, 5.75, 26.69], [-7.18, 7.45, 26.98], [-12.01, 6.69, 26.24], [-8.79, 7.05, 26.15], [-0.31, 1.95, 25.96], [-8.21, 3.5, 42.95], [-5.82, 2.22, 42.94], [-2.65, 2.54, 42.72], [-4.38, 3.46, 42.14], [-1.22, 5.62, 41.99], [-5.96, 5.13, 42.21], [-3.19, 5.18, 42.06], [-7.88, 4.99, 41.88], [-4.67, 6.64, 41.66], [-0.4, 4.01, 41.27], [-3.62, 0.68, 40.96], [-7.18, 3.09, 40.65], [-4.26, 3.28, 40.11], [-1.75, 1.91, 39.94], [-4.84, 6.07, 39.71], [-0.55, 3.36, 39.2], [-3.57, 1.39, 39.13], [-2.1, 4.85, 39.07], [-5.46, 1.24, 38.83], [-7.0, 2.72, 38.67], [-3.96, 4.65, 38.75], [-8.86, 3.77, 38.22], [-5.86, 4.23, 37.96], [-3.33, 2.83, 37.79], [-0.39, 3.06, 37.11], [-4.02, 5.46, 36.92], [-1.02, 5.89, 36.66], [-2.85, 6.94, 36.15], [-5.92, 5.0, 36.13], [-4.43, 0.85, 36.04], [-7.8, 4.83, 35.85], [-0.15, 4.47, 35.76], [-3.23, 2.53, 35.74], [-5.05, 3.58, 35.23], [-2.06, 4.01, 34.97], [-5.68, 6.4, 34.79], [-2.74, 6.64, 34.11], [-0.22, 5.24, 33.92], [-3.37, 1.88, 33.66], [-5.2, 2.93, 33.15], [-2.13, 4.79, 33.13], [-6.78, 4.42, 33.04], [-4.0, 4.62, 32.85], [-8.65, 4.25, 32.76], [-5.58, 6.11, 32.74], [-1.26, 3.36, 32.23], [-10.56, 3.79, 31.97], [-1.88, 6.19, 31.78], [-5.05, 2.62, 31.09], [-2.56, 1.21, 30.91], [-5.69, 5.46, 30.67], [-1.4, 2.73, 30.25], [-4.45, 0.78, 30.11], [-2.94, 4.2, 30.05], [-0.17, 4.4, 29.8], [-4.83, 4.05, 29.75], [-1.76, 5.9, 29.72], [-3.6, 6.93, 29.17], [-6.68, 3.53, 28.96], [-4.18, 2.16, 28.75], [-1.24, 2.35, 28.28], [-4.8, 4.73, 27.89], [-1.85, 5.3, 27.66], [-3.75, 6.35, 27.14], [-6.74, 4.23, 27.06], [-11.39, 4.01, 26.8], [-8.63, 4.12, 26.71], [-4.0, 1.96, 26.69], [-1.05, 3.68, 26.99], [-5.86, 2.89, 26.1], [-2.59, 3.34, 26.02], [-6.44, 5.7, 25.94]], "relaxed_positions_A": [[-0.81, 2.13, 7.45], [-0.81, 5.48, 7.46], [-2.88, 1.99, 8.25], [-2.89, 5.6, 8.25], [-4.13, 3.8, 7.96], [-0.05, 3.8, 8.36], [-6.21, 0.01, 8.69], [-3.68, 0.01, 8.87], [-0.53, 3.79, 10.42], [-3.07, 3.79, 10.43], [-3.1, 0.0, 10.87], [-1.04, 7.58, 11.06], [-6.14, 1.93, 11.59], [-6.14, 5.64, 11.6], [-3.87, 1.7, 11.76], [-3.87, 5.89, 11.76], [-0.79, 2.12, 13.76], [-0.79, 5.47, 13.76], [-3.04, 1.88, 13.9], [-3.04, 5.71, 13.9], [-4.11, 3.79, 14.49], [-0.02, 3.79, 14.7], [-6.14, 0.0, 14.95], [-3.64, 0.0, 15.05], [-0.56, 3.79, 16.7], [-3.06, 3.79, 16.8], [-3.1, 0.0, 17.05], [-1.04, 0.0, 17.26], [-6.12, 1.92, 17.85], [-6.12, 5.67, 17.85], [-3.86, 1.68, 17.99], [-3.86, 5.91, 17.99], [-0.8, 2.08, 19.99], [-0.78, 5.46, 19.98], [-3.06, 1.8, 20.15], [-3.02, 5.63, 20.12], [-4.11, 3.75, 20.72], [-0.03, 3.76, 20.91], [-6.18, 7.54, 21.3], [-3.67, 7.48, 21.24], [-0.6, 3.78, 22.91], [-3.08, 3.86, 23.05], [-3.13, 7.54, 23.25], [-1.07, 0.05, 23.48], [-6.15, 2.13, 24.17], [-6.07, 5.84, 23.91], [-3.93, 1.67, 24.01], [-3.83, 5.91, 24.3], [-6.96, 2.13, 7.45], [-6.96, 5.48, 7.46], [-9.03, 1.99, 8.25], [-9.03, 5.6, 8.25], [-10.28, 3.8, 7.96], [-6.2, 3.8, 8.36], [-0.06, 0.01, 8.69], [-9.83, 0.01, 8.87], [-6.68, 3.79, 10.42], [-9.22, 3.79, 10.43], [-9.24, 0.0, 10.87], [-7.18, 7.58, 11.06], [-12.28, 1.93, 11.59], [-12.29, 5.64, 11.6], [-10.02, 1.7, 11.76], [-10.02, 5.89, 11.76], [-6.93, 2.12, 13.76], [-6.93, 5.47, 13.76], [-9.19, 1.88, 13.9], [-9.19, 5.71, 13.9], [-10.26, 3.79, 14.49], [-6.17, 3.79, 14.7], [-12.28, 0.0, 14.95], [-9.79, 0.0, 15.05], [-6.71, 3.79, 16.7], [-9.21, 3.79, 16.8], [-9.25, 0.0, 17.05], [-7.19, 0.0, 17.26], [-12.27, 1.92, 17.85], [-12.27, 5.67, 17.85], [-10.01, 1.68, 17.99], [-10.01, 5.91, 17.99], [-6.91, 2.1, 20.03], [-6.94, 5.48, 19.99], [-9.16, 1.92, 20.14], [-9.2, 5.77, 20.15], [-10.27, 3.82, 20.66], [-6.16, 3.81, 20.94], [-12.22, 7.57, 21.17], [-9.7, 0.07, 21.33], [-6.73, 3.93, 22.95], [-9.18, 3.53, 22.93], [-9.25, 7.59, 23.38], [-7.17, 0.19, 23.66], [-12.27, 1.95, 23.98], [-12.19, 5.81, 23.44], [-10.07, 1.67, 24.32], [-10.04, 5.75, 23.94], [-2.06, 7.3, 42.98], [-11.96, 6.02, 42.97], [-8.79, 6.34, 42.75], [-10.52, 7.25, 42.17], [-7.36, 1.84, 42.02], [-12.1, 1.34, 42.24], [-9.34, 1.39, 42.09], [-1.72, 1.21, 41.91], [-10.81, 2.86, 41.69], [-6.54, 0.22, 41.3], [-9.76, 4.47, 40.99], [-1.02, 6.89, 40.68], [-10.4, 7.08, 40.14], [-7.89, 5.71, 39.97], [-10.98, 2.28, 39.74], [-6.7, 7.15, 39.23], [-9.71, 5.19, 39.16], [-8.24, 1.06, 39.1], [-11.61, 5.03, 38.86], [-0.84, 6.51, 38.7], [-10.1, 0.87, 38.78], [-2.71, 7.56, 38.25], [-12.0, 0.45, 37.99], [-9.47, 6.62, 37.82], [-6.53, 6.86, 37.14], [-10.16, 1.67, 36.95], [-7.17, 2.1, 36.69], [-9.0, 3.15, 36.18], [-12.06, 1.21, 36.16], [-10.57, 4.64, 36.07], [-1.64, 1.04, 35.88], [-6.3, 0.68, 35.79], [-9.37, 6.33, 35.77], [-11.2, 7.37, 35.26], [-8.2, 0.22, 35.0], [-11.82, 2.62, 34.81], [-8.89, 2.85, 34.14], [-6.36, 1.46, 33.95], [-9.52, 5.68, 33.69], [-11.35, 6.73, 33.18], [-8.27, 1.0, 33.16], [-0.62, 0.64, 33.07], [-10.14, 0.83, 32.88], [-2.5, 0.47, 32.79], [-11.72, 2.32, 32.77], [-7.4, 7.16, 32.26], [-4.4, 0.01, 32.0], [-8.03, 2.4, 31.81], [-11.18, 6.41, 31.14], [-8.69, 5.01, 30.95], [-11.83, 1.67, 30.71], [-7.54, 6.52, 30.26], [-10.59, 4.58, 30.14], [-9.09, 0.42, 30.07], [-6.32, 0.61, 29.85], [-10.98, 0.26, 29.79], [-7.89, 2.1, 29.74], [-9.73, 3.16, 29.2], [-0.54, 7.35, 29.03], [-10.34, 5.96, 28.79], [-7.3, 6.14, 28.29], [-10.98, 1.01, 27.96], [-7.97, 1.48, 27.67], [-9.86, 2.53, 27.18], [-0.58, 0.47, 27.13], [-5.22, 0.23, 26.87], [-2.49, 0.37, 26.82], [-10.23, 5.74, 26.7], [-7.18, 7.44, 26.97], [-12.02, 6.68, 26.28], [-8.81, 7.06, 26.19], [-0.35, 1.95, 25.97], [-8.21, 3.51, 42.98], [-5.81, 2.23, 42.97], [-2.65, 2.55, 42.75], [-4.38, 3.46, 42.17], [-1.21, 5.63, 42.02], [-5.95, 5.13, 42.24], [-3.19, 5.18, 42.09], [-7.87, 5.0, 41.91], [-4.66, 6.65, 41.69], [-0.4, 4.01, 41.3], [-3.62, 0.68, 40.99], [-7.17, 3.1, 40.68], [-4.25, 3.29, 40.14], [-1.74, 1.92, 39.97], [-4.83, 6.07, 39.74], [-0.55, 3.36, 39.23], [-3.56, 1.4, 39.16], [-2.09, 4.85, 39.1], [-5.46, 1.24, 38.86], [-6.99, 2.72, 38.7], [-3.95, 4.66, 38.78], [-8.86, 3.77, 38.25], [-5.85, 4.24, 37.99], [-3.32, 2.83, 37.82], [-0.39, 3.07, 37.14], [-4.01, 5.46, 36.95], [-1.02, 5.89, 36.69], [-2.85, 6.94, 36.18], [-5.92, 5.0, 36.16], [-4.42, 0.85, 36.07], [-7.79, 4.83, 35.88], [-0.15, 4.47, 35.79], [-3.22, 2.54, 35.77], [-5.05, 3.58, 35.26], [-2.05, 4.01, 35.0], [-5.67, 6.41, 34.81], [-2.74, 6.64, 34.14], [-0.21, 5.25, 33.95], [-3.37, 1.89, 33.69], [-5.2, 2.93, 33.18], [-2.12, 4.79, 33.16], [-6.77, 4.43, 33.07], [-4.0, 4.62, 32.88], [-8.65, 4.26, 32.79], [-5.57, 6.11, 32.77], [-1.25, 3.37, 32.26], [-10.55, 3.8, 32.0], [-1.88, 6.19, 31.81], [-5.04, 2.63, 31.13], [-2.55, 1.22, 30.95], [-5.69, 5.45, 30.7], [-1.39, 2.74, 30.28], [-4.44, 0.79, 30.14], [-2.94, 4.2, 30.08], [-0.16, 4.4, 29.84], [-4.83, 4.04, 29.77], [-1.76, 5.9, 29.74], [-3.6, 6.93, 29.21], [-6.67, 3.53, 28.98], [-4.18, 2.16, 28.78], [-1.23, 2.38, 28.3], [-4.81, 4.75, 27.91], [-1.86, 5.28, 27.7], [-3.73, 6.34, 27.17], [-6.72, 4.23, 27.08], [-11.37, 3.99, 26.81], [-8.62, 4.12, 26.76], [-4.0, 1.94, 26.71], [-1.05, 3.68, 26.99], [-5.86, 2.88, 26.12], [-2.62, 3.34, 26.06], [-6.47, 5.7, 25.94]], "largest_force_eV_per_A": 0.056}, "run_times": ["structure search with the learned potential PET-MAD and D3 (240 atoms): 685 s on 16 vCPUs (AMD EPYC).", "r²SCAN+rVV10 potentials and edges of a bulk crystal in our DFT code, 2 runs (12 to 16 atoms): 5 to 9 s each on 16 vCPUs (AMD EPYC).", "HSE06 band edges of a bulk crystal in our DFT code, 2 runs (12 to 16 atoms): 11 to 15 s each on 16 vCPUs (AMD EPYC).", "r²SCAN+rVV10 relaxation of a slab in our DFT code, 3 runs (96 to 240 atoms): 89 to 963 s each on 16 vCPUs (AMD EPYC, Intel Xeon).", "r²SCAN+rVV10 single point of a slab in our DFT code, 3 runs (96 to 240 atoms): 85 to 658 s each on 16 vCPUs (AMD EPYC)."]}